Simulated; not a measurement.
{"formula": "Mg3Al5", "space_group": "P6_3/mmc", "property": "Bader charges", "method": {"name": "r²SCAN, with Bader's analysis of the density", "program": "our DFT code", "known_error": "In our tests on over 100 crystals, our DFT code's and VASP's mean charges of an element differed by 0.01 e in the median, and by about 0.3 e at most, in perchlorates, where our DFT code's match a calculation with all the electrons."}, "notes": ["Sites are numbered by element in the order of the structure's list, and are given only where an element's atoms differ by 0.05 e or more.", "A Bader charge is not an oxidation state: in a salt it's usually smaller, and in an alloy it also counts how the atoms share the space.", "Our own script averages the atoms' charges, and gives any maximum of the density on a bond between two like atoms of a non-metal or metalloid to those atoms.", "Electrons between the atoms, as in an electride, count as an atom's unless the density has a maximum there."], "structure": {"cell": {"a": 5.289, "c": 12.949}, "sites": [["Mg", "2a", 0, 0, 0], ["Mg", "4f", "1/3", "2/3", 0.1339], ["Al", "4f", "1/3", "2/3", 0.5782], ["Al", "6h", 0.8361, 0.6722, 0.25]], "relaxed_in": "r²SCAN", "starting_structure": "a guess, made by putting other elements into another crystal's structure, and relaxing or resizing it with learned potentials"}, "values": {"mean_charges_e": {"Mg": 1.47, "Al": -0.88}, "charges_of_unlike_sites_e": {"Mg1": 1.42, "Mg2": 1.5, "Al1": -1.18, "Al2": -0.69}, "mean_basin_volumes_Å3": {"Mg": 7.8, "Al": 26.7}}, "ground_state": {"method": "r²SCAN", "program": "our DFT code", "energy_above_hull_meV_per_atom": 88, "magnetic_order": "none"}, "run_times": {"this_property": ["Our DFT code, r²SCAN single point with Bader charges (16 atoms, 400 k-points): 29 s on 4 vCPUs (AMD EPYC)."]}}